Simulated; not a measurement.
{"formula": "Sr5In2Ge", "space_group": "I4/mcm", "property": "plasma frequency and Fermi velocity", "method": {"name": "r²SCAN", "program": "The DFT code and BoltzTraP2 26.3.1", "known_error": "In our tests on 28 metals, its plasma frequencies missed the measured ones by 13% in the median and were mostly too high, most of all in the magnets Fe and FeSn, at 1.7 and 2.6 times the measured."}, "notes": ["BoltzTraP2 interpolated the bands from 625 irreducible k-points. The sums over the Fermi surface are at 300 K, without spin–orbit coupling. The plasma frequency is Drude's, unscreened. All electrons are taken to have one mean free path λ, which isn't calculated. Correlations that make electrons heavier are left out.", "These are the figures of the magnetic order that is given, and can change much with that order."], "caution": "The crystal's structure or ground state is in some doubt; see the notes after the results.", "structure": {"cell": {"a": 8.497, "c": 16.46}, "sites": [["Sr", "4c", 0, 0, 0], ["Sr", "16l", 0.1785, 0.6785, 0.1491], ["In", "8h", 0.3838, 0.8838, 0], ["Ge", "4a", 0, 0, 0.25]], "relaxed_in": "r²SCAN", "starting_structure": "a guess, made by putting other elements into a known structure and scaling its cell"}, "values": {"plasma_frequency_eV": 1.77, "rms_fermi_velocity_1e5_m_per_s": 2.5, "resistivity_times_mean_free_path_1e-16_ohm_m2": 42.6, "lowest_plasma_frequency_eV": 1.07, "highest_plasma_frequency_eV": 2.03, "resistivity_times_mean_free_path_along_best_axis_1e-16_ohm_m2": 32.6, "resistivity_times_mean_free_path_along_worst_axis_1e-16_ohm_m2": 110, "spin_polarisation_of_current_percent": 5}, "ground_state": {"method": "r²SCAN", "program": "dft", "energy_above_hull_meV_per_atom": 84, "magnetic_order": "ferromagnetic", "kind_of_order_is_decided_in_this_method": false}, "notes_on_the_results": {"notes": ["The plasma frequency is 2.03 eV in the ab plane and 1.07 along c, with a root mean square of 1.77.", "The resistivity times λ is 32.6 × 10⁻¹⁶ Ω m² in the ab plane and 110 along c, with a harmonic mean of 42.6.", "The mean plasma frequency is 1.28 eV for the majority spin and 1.22 eV for the minority spin, which add in squares. In these sums the two spins have 0.39 and 0.32 states per eV and atom, with root-mean-square velocities of 2.44 and 2.56 × 10⁵ m/s. With one relaxation time, the current's spin polarisation is 5%, in favour of the majority spin.", "The remaining notes are on the crystal's structure and ground state.", "The magnetic order is undecided, since the lowest states are too close to rank with confidence. DFT often gives a metal weak moments that the real one lacks, so this one's may not be real."]}, "run_times": {"this_property": ["r²SCAN single point with band energies, 9 runs (16 atoms, 147 k-points, spin-polarised): from 24 s (bands at 20 k-points) to 2.5 min (bands at 320 k-points) on 16 vCPUs, summing to 13 min.", "BoltzTraP2, band interpolation and Boltzmann transport, 5 runs (16 atoms, 17 bands): from 4 s (20 irreducible k-points) to 7 s (625 irreducible k-points) on 4 vCPUs (AMD EPYC), summing to 24 s.", "Together these used 3.4 vCPU-hours."]}}